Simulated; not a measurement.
{"series": "Ordered monolayers: R–COOH → RCOO* + H*; bare rutile SnO₂(110); 2.33 molecules per nm²", "what_changes": "the tail", "about": "These values are gathered from the members' own records, and the series may have further members that aren't given here. A pair of members is compared in the methods that have both. The methods disagree on it if two put it in opposite orders, each by more than any stated margin, and it's otherwise too close to tell if one is within that margin. Signs are counted likewise. A percentage is null where the mean size is within the margin. Agreement between methods doesn't show that they're right.", "quantities": [{"quantity": "the energy of the equation, per molecule, in eV", "methods_and_checks": ["Plane-wave PAW DFT in VASP 6.6.1, at 0 K with no vibrations. rev-vdW-DF2 relaxed the structures, and r²SCAN+rVV10, optB88-vdW and BEEF-vdW are single points on those. These calculations missed our marks against measured monolayers, as their changes of work function are off by 69 to 87%, mostly too negative, and their energies are unchecked. A second, harder search of 55 random layers found a packing over 0.1 eV lower for 3 of them, by up to 0.3 eV (16%). It moved their changes of work function, which depend strongly on the packing, by about 0.14 eV (12%) on average, and by up to 1.6 eV."], "members": [{"member": "R = ethyl", "rev-vdW-DF2": -2.61, "r²SCAN+rVV10": -3.03, "optB88-vdW": -2.76, "BEEF-vdW": -2.29}, {"member": "R = butyl", "rev-vdW-DF2": -2.82, "r²SCAN+rVV10": -3.23, "optB88-vdW": -3.07, "BEEF-vdW": -2.48}, {"member": "R = 1H,1H,2H,2H-perfluorohexyl", "rev-vdW-DF2": -2.98, "r²SCAN+rVV10": -3.46, "optB88-vdW": -3.34, "BEEF-vdW": -2.73}, {"member": "R = pentafluorophenyl", "rev-vdW-DF2": -2.76, "r²SCAN+rVV10": -3.23, "optB88-vdW": -2.98, "BEEF-vdW": -2.48}, {"member": "R = phenyl", "rev-vdW-DF2": -2.68, "r²SCAN+rVV10": -3.11, "optB88-vdW": -2.86, "BEEF-vdW": -2.38}, {"member": "R = benzyl", "rev-vdW-DF2": -2.97, "r²SCAN+rVV10": -3.43, "optB88-vdW": -3.23, "BEEF-vdW": -2.57}, {"member": "R = octyl", "rev-vdW-DF2": -3.03, "r²SCAN+rVV10": -3.44, "optB88-vdW": -3.37, "BEEF-vdW": -2.69}, {"member": "R = 11-aminoundecyl", "rev-vdW-DF2": -3.39, "r²SCAN+rVV10": -3.81, "optB88-vdW": -3.87, "BEEF-vdW": -2.98}, {"member": "R = 11-hydroxyundecyl", "rev-vdW-DF2": -3.37, "r²SCAN+rVV10": -3.79, "optB88-vdW": -3.84, "BEEF-vdW": -2.99}, {"member": "R = undec-10-enyl", "rev-vdW-DF2": -3.26, "r²SCAN+rVV10": -3.69, "optB88-vdW": -3.7, "BEEF-vdW": -2.88}, {"member": "R = undecyl", "rev-vdW-DF2": -3.29, "r²SCAN+rVV10": -3.72, "optB88-vdW": -3.74, "BEEF-vdW": -2.91}, {"member": "R = 12,12,12-trifluorododecyl", "rev-vdW-DF2": -3.43, "r²SCAN+rVV10": -3.86, "optB88-vdW": -3.94, "BEEF-vdW": -3.07}, {"member": "R = biphenyl-4-yl", "rev-vdW-DF2": -2.9, "r²SCAN+rVV10": -3.34, "optB88-vdW": -3.26, "BEEF-vdW": -2.55}, {"member": "R = dodecyl", "rev-vdW-DF2": -3.38, "r²SCAN+rVV10": -3.8, "optB88-vdW": -3.87, "BEEF-vdW": -2.98}, {"member": "R = octadecyl", "rev-vdW-DF2": -3.88, "r²SCAN+rVV10": -4.29, "optB88-vdW": -4.57, "BEEF-vdW": -3.39}], "agreement": {"margin": 0.1, "all methods": {"on_each_member's_sign": {"agree": 15, "disagree": 0}, "on_each_pair's_order": {"agree": 78, "disagree": 0, "too_close_to_tell": 27}}, "r²SCAN+rVV10 against rev-vdW-DF2": {"on_each_member's_sign": {"agree": 15, "disagree": 0}, "on_each_pair's_order": {"agree": 84, "disagree": 0, "too_close_to_tell": 21}, "mean_difference": -0.432, "mean_absolute_difference_as_percent_of_the_mean_size": 13.9, "mean_absolute_difference_in_changes_between_members_as_percent_of_their_mean_size": 5.9}, "optB88-vdW against rev-vdW-DF2": {"on_each_member's_sign": {"agree": 15, "disagree": 0}, "on_each_pair's_order": {"agree": 86, "disagree": 0, "too_close_to_tell": 19}, "mean_difference": -0.377, "mean_absolute_difference_as_percent_of_the_mean_size": 12.1, "mean_absolute_difference_in_changes_between_members_as_percent_of_their_mean_size": 42.4}, "BEEF-vdW against rev-vdW-DF2": {"on_each_member's_sign": {"agree": 15, "disagree": 0}, "on_each_pair's_order": {"agree": 80, "disagree": 0, "too_close_to_tell": 25}, "mean_difference": 0.359, "mean_absolute_difference_as_percent_of_the_mean_size": 11.5, "mean_absolute_difference_in_changes_between_members_as_percent_of_their_mean_size": 16.6}}}, {"quantity": "the change of work function, in eV", "methods_and_checks": ["Plane-wave PAW DFT in VASP 6.6.1, at 0 K with no vibrations. rev-vdW-DF2 relaxed the structures, and r²SCAN+rVV10, optB88-vdW and BEEF-vdW are single points on those. These calculations missed our marks against measured monolayers, as their changes of work function are off by 69 to 87%, mostly too negative, and their energies are unchecked. A second, harder search of 55 random layers found a packing over 0.1 eV lower for 3 of them, by up to 0.3 eV (16%). It moved their changes of work function, which depend strongly on the packing, by about 0.14 eV (12%) on average, and by up to 1.6 eV."], "members": [{"member": "R = ethyl", "rev-vdW-DF2": -2.16, "r²SCAN+rVV10": -2.24, "optB88-vdW": -2.16, "BEEF-vdW": -2.09}, {"member": "R = butyl", "rev-vdW-DF2": -1.92, "r²SCAN+rVV10": -1.99, "optB88-vdW": -1.92, "BEEF-vdW": -1.88}, {"member": "R = 1H,1H,2H,2H-perfluorohexyl", "rev-vdW-DF2": -0.82, "r²SCAN+rVV10": -0.87, "optB88-vdW": -0.81, "BEEF-vdW": -0.77}, {"member": "R = pentafluorophenyl", "rev-vdW-DF2": -1.28, "r²SCAN+rVV10": -1.38, "optB88-vdW": -1.28, "BEEF-vdW": -1.2}, {"member": "R = phenyl", "rev-vdW-DF2": -2.47, "r²SCAN+rVV10": -2.57, "optB88-vdW": -2.48, "BEEF-vdW": -2.42}, {"member": "R = benzyl", "rev-vdW-DF2": -2.2, "r²SCAN+rVV10": -2.26, "optB88-vdW": -2.2, "BEEF-vdW": -2.14}, {"member": "R = octyl", "rev-vdW-DF2": -1.94, "r²SCAN+rVV10": -2.02, "optB88-vdW": -1.94, "BEEF-vdW": -1.89}, {"member": "R = 11-aminoundecyl", "rev-vdW-DF2": -2.47, "r²SCAN+rVV10": -2.55, "optB88-vdW": -2.47, "BEEF-vdW": -2.4}, {"member": "R = 11-hydroxyundecyl", "rev-vdW-DF2": -1.79, "r²SCAN+rVV10": -1.86, "optB88-vdW": -1.78, "BEEF-vdW": -1.72}, {"member": "R = undec-10-enyl", "rev-vdW-DF2": -1.93, "r²SCAN+rVV10": -2.01, "optB88-vdW": -1.93, "BEEF-vdW": -1.87}, {"member": "R = undecyl", "rev-vdW-DF2": -1.98, "r²SCAN+rVV10": -2.05, "optB88-vdW": -1.97, "BEEF-vdW": -1.92}, {"member": "R = 12,12,12-trifluorododecyl", "rev-vdW-DF2": -1.06, "r²SCAN+rVV10": -1.13, "optB88-vdW": -1.06, "BEEF-vdW": -1.0}, {"member": "R = biphenyl-4-yl", "rev-vdW-DF2": -1.97, "r²SCAN+rVV10": -2.04, "optB88-vdW": -1.99, "BEEF-vdW": -1.94}, {"member": "R = dodecyl", "rev-vdW-DF2": -1.95, "r²SCAN+rVV10": -2.03, "optB88-vdW": -1.95, "BEEF-vdW": -1.9}, {"member": "R = octadecyl", "rev-vdW-DF2": -1.92, "r²SCAN+rVV10": -2.0, "optB88-vdW": -1.92, "BEEF-vdW": -1.87}], "agreement": {"margin": 0.3, "all methods": {"on_each_member's_sign": {"agree": 15, "disagree": 0}, "on_each_pair's_order": {"agree": 57, "disagree": 0, "too_close_to_tell": 48}}, "r²SCAN+rVV10 against rev-vdW-DF2": {"on_each_member's_sign": {"agree": 15, "disagree": 0}, "on_each_pair's_order": {"agree": 57, "disagree": 0, "too_close_to_tell": 48}, "mean_difference": -0.076, "mean_absolute_difference_as_percent_of_the_mean_size": 4.1, "mean_absolute_difference_in_changes_between_members_as_percent_of_their_mean_size": 2.8}, "optB88-vdW against rev-vdW-DF2": {"on_each_member's_sign": {"agree": 15, "disagree": 0}, "on_each_pair's_order": {"agree": 57, "disagree": 0, "too_close_to_tell": 48}, "mean_difference": 0.0, "mean_absolute_difference_as_percent_of_the_mean_size": 0.2, "mean_absolute_difference_in_changes_between_members_as_percent_of_their_mean_size": 1.4}, "BEEF-vdW against rev-vdW-DF2": {"on_each_member's_sign": {"agree": 15, "disagree": 0}, "on_each_pair's_order": {"agree": 57, "disagree": 0, "too_close_to_tell": 48}, "mean_difference": 0.0567, "mean_absolute_difference_as_percent_of_the_mean_size": 3.1, "mean_absolute_difference_in_changes_between_members_as_percent_of_their_mean_size": 2.9}}}]}